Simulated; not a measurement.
{"material": "Pnma GeS(100) on Fm-3m BaF₂(111)", "family": "junctions of semiconductors and insulators", "design": {"substrate": "BaF2", "film": "GeS", "fit": 1}, "method": "One abrupt interface between two stoichiometric slabs in vacuum, at 0 K, with the film strained to the substrate. Indices are on the axes of each space group's standard setting. Each crystal was relaxed beforehand in r²SCAN+rVV10 in VASP. The learned potential PET-MAD ranked its faces and endings, and with D3 chose the arrangement, and but for magnetic metals and some other magnets set the film's thinning and inner displacements and each slab's far face, which DFT holds as they are. r²SCAN+rVV10 in our DFT code (PAW, 480 eV, dipole correction) relaxed up to 6 Å on each side of the interface, and the same atoms of each slab alone, for up to three pairs of endings. The values are those of the pair with the highest work of separation less the cost of its two cuts, which is the potential's less what the bare slabs gain in DFT. Band edges are those of the unstrained bulk crystals in HSE06, plus any spin–orbit shift from r²SCAN in VASP, lined up by the atoms' potentials in each slab's middle, and followed to the interface along any field there.", "check_against_measurements": {"summary": "The valence offsets were compared with published measurements on 103 pairs, whatever face was measured, and the conduction offsets on 40, many of them derived from measured gaps. They were 0.91 and 0.93 eV off (root mean square). Half of the valence offsets were within 0.38 eV, but 19 missed by over 1 eV, and the worst by 3.9 eV. Sorted afterwards, those with a face that is said to be made neutral by a partly filled plane, or with a warning of a field, did no better than predicting no change, and those with a gap of over 6 eV were about 1.2 eV off. The work and the dipole are unchecked. About a fifth of the library was added after this comparison: most of its magnets, ordered alloys and semimetals, every crystal of over 24 atoms, and those with Pr, Nd or a noble gas.", "properties": {"valence offset": {"bar": "missed, with a mean error in a change of 0.92 eV, against a bar of 0.35 and 1.76 for predicting no change", "least_change_taken_as_resolved": "0.95 eV"}, "conduction offset": {"bar": "missed, with a mean error in a change of 0.70 eV, against a bar of 0.35 and 1.42 for predicting no change", "least_change_taken_as_resolved": "0.95 eV"}}}, "known_limit": "Our DFT code often warns that a k-mesh, which is shifted off Γ, lacks the crystal's symmetry. For 107 bulk crystals with that warning, the HSE06 gaps were within 0.1 eV of VASP's. Its effect on the slabs is untested.", "warnings": ["Nothing tests how far the two crystals would react in time, or whether this interface could be grown. Other faces, endings or oxygen contents can give very different values."], "substrate": {"formula": "BaF2", "space_group": "Fm-3m", "lattice_lengths_A": [6.155, 6.155, 6.155], "face": "(111)", "cells_in_the_ending": 1, "outer_planes_before_relaxing": "F, Ba at 0.9 Å, F at 1.8 Å", "on_the_relaxed_bare_face": "each element's outermost atom lies at a depth of 0.0 Å for F and 0.8 Å for Ba", "hse06_gap_eV": 8.84, "r2scan_rvv10_gap_without_spin_orbit_coupling_eV": 7.31, "spin_orbit_coupling_included": true, "bare_ionisation_energy_eV": 8.91, "bare_electron_affinity_eV": 0.08}, "film": {"formula": "GeS", "space_group": "Pnma", "lattice_lengths_A": [10.519, 3.602, 4.409], "face": "(100)", "cells_in_the_ending": 1, "outer_planes_before_relaxing": "GeS, GeS at 2.5 Å", "on_the_relaxed_bare_face": "each element's outermost atom lies at a depth of 0.0 Å for Ge and 0.3 Å for S", "note": "The lattice lengths are the unstrained crystal's, and the bare levels the strained film's.", "hse06_gap_eV": 1.69, "r2scan_rvv10_gap_without_spin_orbit_coupling_eV": 1.3, "spin_orbit_coupling_included": true, "bare_ionisation_energy_eV": 5.17, "bare_electron_affinity_eV": 3.48}, "fit": "2 cells of GeS(100) on 2 of BaF₂(111), with [001] along [10-1], in 32.8 Å² and 76 atoms; the film is strained by +4.6% and −1.3% in the plane and −0.7% along its normal", "values": {"valence_offset_eV": 4.15, "conduction_offset_eV": -3.0, "work_of_separation_J_per_m2": 0.3, "shortest_distance_across_A": 2.65, "interface_dipole_eV": 0.41, "alignment": "straddling (type I), with the lower conduction edge in GeS and the higher valence edge in GeS"}, "standard_errors": {}, "definitions": {"valence_offset_eV": "The film's valence edge less the substrate's.", "conduction_offset_eV": "The film's conduction edge less the substrate's.", "work_of_separation_J_per_m2": "The energy to part the interface into two relaxed slabs, with the film still strained.", "shortest_distance_across_A": "The shortest distance between an atom of the substrate and one of the film.", "interface_dipole_eV": "How far joining raises the film's levels against the substrate's, from where a common vacuum level puts them."}, "search": ["the learned potential PET-MAD, with D3's dispersion, relaxed 32 placings, and has a work of separation of 0.32 J/m² for this one", "BaF₂ ends, before relaxing and in one cell of its face, in F, Ba at 0.9 Å, F at 1.8 Å", "GeS ends, before relaxing and in one cell of its face, in GeS, GeS at 2.5 Å"], "other_endings": [], "bonding": "shortest distance across 2.65 Å (Ge–F, the film's atom first); contacts within 1.17 times their covalent radii and 0.7 Å of both atoms' shortest: S–Ba 3.0 per nm² at 3.73 Å, Ge–Ba 3.0 per nm² at 3.74 Å", "structure": {"cell_A": [[4.352, 0.0, 0.0], [0.0, 7.539, 0.0], [0.0, 0.0, 60.48]], "symbols": "F Ba F F Ba F F Ba F F Ba F F Ba F F Ba F F Ba F F Ba F F Ba F F Ba F F Ba F F Ba F Ge S S Ge Ge S S Ge Ge S S Ge Ge S S Ge Ge S S Ge Ge S S Ge Ge S S Ge Ge S S Ge Ge S S Ge Ge S S Ge", "substrate_atoms": 36, "positions_from_the_learned_potential_A": [[0.0, 7.54, 7.37], [2.17, 1.25, 8.19], [4.35, 2.51, 9.1], [2.18, 1.26, 10.84], [4.35, 2.51, 11.75], [0.0, 0.0, 12.65], [0.0, 2.51, 14.43], [0.0, 0.0, 15.31], [2.18, 1.26, 16.2], [0.0, 0.0, 17.98], [2.18, 1.26, 18.87], [0.0, 2.51, 19.76], [2.18, 1.26, 21.53], [4.35, 2.51, 22.42], [4.35, 0.0, 23.34], [0.01, 2.53, 25.09], [4.34, 0.0, 25.96], [2.14, 1.25, 26.72], [2.18, 3.77, 7.37], [4.35, 5.02, 8.19], [2.18, 6.28, 9.1], [0.0, 5.03, 10.84], [2.17, 6.28, 11.75], [2.18, 3.77, 12.65], [2.18, 6.28, 14.43], [2.18, 3.77, 15.31], [0.0, 5.03, 16.2], [2.18, 3.77, 17.98], [0.0, 5.03, 18.87], [2.18, 6.28, 19.76], [0.0, 5.03, 21.53], [2.17, 6.27, 22.42], [2.18, 3.76, 23.35], [2.18, 6.25, 25.09], [2.19, 3.75, 26.0], [0.05, 5.02, 26.87], [2.03, 7.03, 53.11], [3.61, 5.15, 52.83], [1.45, 7.03, 50.79], [4.23, 5.15, 50.51], [3.22, 7.02, 47.81], [1.65, 5.14, 47.52], [3.82, 7.02, 45.47], [1.05, 5.14, 45.18], [2.13, 7.06, 42.59], [3.71, 5.18, 42.3], [1.53, 7.07, 40.24], [4.31, 5.19, 39.96], [3.22, 7.02, 37.36], [1.65, 5.14, 37.07], [3.82, 7.02, 35.02], [1.05, 5.14, 34.73], [2.09, 7.03, 32.02], [3.67, 5.16, 31.85], [1.5, 7.03, 29.67], [4.17, 5.17, 29.44], [2.03, 3.26, 53.11], [3.61, 1.38, 52.83], [1.45, 3.26, 50.79], [4.23, 1.38, 50.51], [3.22, 3.25, 47.81], [1.65, 1.37, 47.52], [3.82, 3.26, 45.47], [1.05, 1.37, 45.18], [2.13, 3.29, 42.59], [3.71, 1.41, 42.3], [1.53, 3.3, 40.24], [4.31, 1.42, 39.96], [3.22, 3.25, 37.36], [1.65, 1.37, 37.07], [3.82, 3.26, 35.02], [1.05, 1.37, 34.73], [2.09, 3.29, 32.02], [3.68, 1.39, 31.73], [1.49, 3.3, 29.66], [4.29, 1.4, 29.43]], "relaxed_positions_A": [[0.0, 7.54, 7.37], [2.17, 1.25, 8.19], [4.35, 2.51, 9.1], [2.18, 1.26, 10.84], [4.35, 2.51, 11.75], [0.0, 0.0, 12.65], [0.0, 2.51, 14.43], [0.0, 0.0, 15.31], [2.18, 1.26, 16.2], [0.0, 0.0, 17.98], [2.18, 1.26, 18.87], [0.0, 2.51, 19.76], [2.18, 1.26, 21.53], [4.36, 2.51, 22.43], [4.35, -0.0, 23.34], [0.01, 2.52, 25.08], [4.34, -0.01, 25.96], [2.15, 1.24, 26.71], [2.18, 3.77, 7.37], [4.35, 5.02, 8.19], [2.18, 6.28, 9.1], [0.0, 5.03, 10.84], [2.17, 6.28, 11.75], [2.18, 3.77, 12.65], [2.18, 6.28, 14.43], [2.18, 3.77, 15.31], [0.0, 5.03, 16.2], [2.18, 3.77, 17.98], [0.0, 5.03, 18.87], [2.18, 6.28, 19.76], [0.0, 5.03, 21.53], [2.18, 6.28, 22.43], [2.18, 3.76, 23.35], [2.18, 6.25, 25.07], [2.2, 3.74, 26.0], [0.06, 5.01, 26.82], [1.98, 7.07, 53.03], [3.56, 5.19, 52.75], [1.4, 7.07, 50.71], [4.18, 5.19, 50.43], [3.17, 7.06, 47.73], [1.6, 5.18, 47.44], [3.77, 7.07, 45.39], [1.0, 5.18, 45.1], [2.09, 7.1, 42.5], [3.66, 5.22, 42.21], [1.48, 7.11, 40.16], [4.26, 5.23, 39.87], [3.17, 7.06, 37.28], [1.6, 5.18, 36.99], [3.77, 7.07, 34.94], [1.0, 5.18, 34.65], [2.07, 7.08, 31.99], [3.66, 5.2, 31.83], [1.47, 7.06, 29.64], [4.17, 5.2, 29.44], [1.98, 3.31, 53.03], [3.56, 1.42, 52.75], [1.4, 3.3, 50.71], [4.18, 1.42, 50.43], [3.17, 3.29, 47.73], [1.6, 1.41, 47.44], [3.77, 3.3, 45.39], [1.0, 1.41, 45.1], [2.09, 3.34, 42.5], [3.66, 1.45, 42.21], [1.48, 3.34, 40.16], [4.26, 1.46, 39.87], [3.17, 3.29, 37.28], [1.6, 1.41, 36.99], [3.77, 3.3, 34.94], [1.0, 1.41, 34.65], [2.08, 3.32, 31.99], [3.66, 1.43, 31.71], [1.47, 3.34, 29.64], [4.28, 1.44, 29.41]], "largest_force_eV_per_A": 0.013}, "run_times": ["structure search with the learned potential PET-MAD and D3 (76 atoms): 157 s on 16 vCPUs (AMD EPYC).", "r²SCAN+rVV10 potentials and edges of a bulk crystal in our DFT code, 2 runs (3 to 8 atoms): 6 to 10 s each on 16 vCPUs (AMD EPYC, Intel Xeon).", "HSE06 band edges of a bulk crystal in our DFT code, 2 runs (3 to 8 atoms): 6 s each on 16 vCPUs (AMD EPYC).", "r²SCAN+rVV10 relaxation of a slab in our DFT code, 3 runs (36 to 76 atoms): 15 to 165 s each on 16 vCPUs (AMD EPYC, Intel Xeon).", "r²SCAN+rVV10 single point of a slab in our DFT code, 3 runs (36 to 76 atoms): 25 to 82 s each on 16 vCPUs (AMD EPYC, Intel Xeon)."]}